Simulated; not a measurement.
{"film": "amorphous In–Ga–Zn oxide (In:Ga:Zn = 5:1:3)", "defect": "an added O₂ molecule", "series": "O₂ molecules in amorphous In–Ga–Zn oxide (In:Ga:Zn = 5:1:3), from site to site", "method": "Plane-wave PAW DFT in our DFT code, at the one k-point (¼, ¼, ¼) and at the film's own fixed lattice. r²SCAN found the structures, with the middle of a smooth cutoff at 330 eV in the searches and then at 540 eV. HSE06, DD-PBE0 and HISS are single points at those structures, at 510 eV. DD-PBE0 has 1/ε∞ = 0.255 of exact exchange, by the film's calculated ε∞, and HISS is a double range-separated hybrid. An even number of electrons was relaxed without spin, and then tested for a lower magnetic state in r²SCAN, but not in the hybrids. \"HSE06, relaxed\" is no single point, but has each structure converged again in HSE06. At each charge DFT relaxed starting structures about the site. Where a first round of those gave a form of the wanted sort, with an even number of electrons, a learned potential proposed more. The lowest form of that sort was taken, which needn't be the lowest in the cell. Where hops were searched, it then settled, step by step, into any lower minimum that it reaches with its charge kept, either over less than 0.2 eV or, if that minimum is no hop away, by a way no higher than its lowest hop. The film wasn't annealed about it. The two added O stay bonded: as a molecule at 0, a superoxide at −1 and a peroxide at −2. Unlike other even forms, the molecule was relaxed with spin, as a triplet, and has to keep at least 1.4 of its spin of 2 on its own atoms. Two separate added O may lie lower, and so may the charge −4, as two oxide ions. The first starts lay within about 3.5 Å of the chosen O, and were followed wherever they relaxed to. No dispersion correction was added, which would lower a molecule's energy in the film. Its turning and rattling are treated as harmonic vibrations, which is crude in a wide void. A hop moves the defect by over 1.5 Å, or changes which anions are bonded to each other. It keeps its charge all the way, and in r²SCAN has a barrier back of at least 0.15 eV. Ways on which the charge leaves for a band weren't aimed at, and don't count. A hop may only cross the void that it's in, and leaving that can take several times as much, so the lowest doesn't show how mobile it is. It starts beside its cell's widest void, so the barriers to leaving that are probably higher than those between narrower places. Only the triplet's moves to other voids were aimed at, and at most sites only to those in which the molecule has at least 1.6 of its spin. That shuts out narrow voids, and any where it shares its spin with the film's O. A way counts if it keeps 1.4 at every minimum, though it may have less at a saddle. Splitting, or bonding to the film's O as a singlet, may be easier. A hop's barrier is r²SCAN's highest saddle over the start, with no zero-point energy or correction for images. Where it has several, those within 0.1 eV of that one were tested too, and some lower ones, as where its prefactor is large. Its rate adds the waiting time over any of them that lengthens the wait by a quarter or more in some method. An untested one may still be the slowest. A rate is along that one way, and counts no time in any minimum but the start. A hop's end may fall further. A single hop may be undone, so these aren't the activation energies of diffusion. Climbing-image nudged elastic bands (NEBs) ran towards the likeliest neighbouring minima. A saddle was sought at each hump, and any that converged was relaxed down both sides, until saddles, or NEBs with no hump, joined the two ends, or a few rounds had run. The lowest hops found are given, with each sort of end in turn. Rates are from harmonic transition-state theory with quantum modes and no thermal expansion, times Skodje and Truhlar's tunnelling factor for a parabolic barrier. A prefactor is one saddle's rate divided by exp(−barrier/kT), so it includes the zero-point energy, which the barrier leaves out. Every method's rate has r²SCAN's prefactor, in which any other mode within 15 cm⁻¹ of zero counts as 15. The modes are the whole cell's, at the lower cutoff. Structures and charges are r²SCAN's. A way that was still unjoined after a few rounds of NEBs was dropped, unless those put it under every joined hop, in which case more were run. In, Ga and Zn count as bonded to O, F or N within 2.65, 2.35 and 2.5 Å, and to Cl within 0.35 more. Two anions are bonded within 2.1 Å, or 2.3 with Cl. A metal's count of O leaves out an added O₂. Its bond to O is broken or made if it passes that length by 0.15 Å on both sides.", "film's_making": "The film is modelled by 6 cubic, periodic and stoichiometric cells of 168 atoms, with no surface and no hydrogen of their own. A learned potential cooled each from a melt, at 10 K/ps from 1,900 to 700 K, at no pressure. 2 more of this film's cells were dropped for beginning to crystallise. r²SCAN relaxed the cells to zero pressure, though a cube keeps a shear stress of about 1 GPa, and aged them: it put a vacancy (neutral, and +2) or a proton at each O, or a hydride beside each metal atom, relaxed, undid that and relaxed again, and kept any form that was over 0.04 eV lower with no O–O or metal–metal bond. A wider search can still find lower ones. A sputtered or ALD film isn't made so, and its structure may differ.", "known_errors": "At 14 sites of seven such defects in two compositions, r²SCAN's search was repeated with about twice the starts and paths. Two, of F and Cl in an O's place, found lower starts and hadn't ended. Of the others' 14 lowest barriers, eight stayed within 0.05 eV, and six fell, by 3 to 23%, so a lower hop is often missed. Converged again in cells four times as large, in r²SCAN at the lower cutoff, 13 barriers moved by 0.06 eV (root mean square; 4% of their mean), and one of them by about 20%. Another, which moves 26 atoms, didn't converge there. At the same structures, 94 r²SCAN barriers, none of them O₂'s, differed in VASP by 0.05 eV (root mean square; 4% of their mean), and the oxide ion's by 9%. Against the RPA at the same structures, 131 barriers of F, Cl, N₂ and the oxide ion differed by 8% in r²SCAN, 4% in HSE06, 5% in DD-PBE0 and 14% in HISS (root mean squares, over their mean of 1.3 eV). These defects' prefactors weren't tested, and nor was the harmonic approximation.", "lab_check": "We know of no measured barrier or rate that is surely this defect's, so these values are unchecked.", "cell": {"atoms": "In40 Ga8 Zn24 O96", "side_Å": 13.02, "film's_density_g/cm³": 6.31}, "site": "cell 4, site 127, an O that was chosen beside its cell's widest void", "charges": [{"charge": "0", "start": {"it_is": "a triplet O₂ molecule", "bonds": ["O–O at 1.213 Å"], "its_anions": [{"atom": "O", "its_metals_(and_how_many_O_each_has)": "none", "Bader_charge_e": -0.05, "spin": 0.94}, {"atom": "O", "its_metals_(and_how_many_O_each_has)": "none", "Bader_charge_e": -0.08, "spin": 0.9}]}, "other_charges'_lowest_forms,_with_electrons_at_the_conduction_edge": {"−1": {"away_Å": 0.3, "over_this_start,_with_that_move_but_no_barrier_eV": {"r²SCAN": -0.19, "HSE06": -0.4, "DD-PBE0": -0.73, "HISS": -0.85, "HSE06, relaxed": -0.44}}, "−2": {"away_Å": 1.7, "over_this_start,_with_that_move_but_no_barrier_eV": {"r²SCAN": -0.07, "HSE06": -0.28, "DD-PBE0": -0.93, "HISS": -1.02, "HSE06, relaxed": -0.37}}}, "search": "12 relaxations at neighbouring places, 9 NEBs and 5 saddles, some of which may be the same", "hops": "None with a converged saddle, and its charge and spin kept all the way, was found within about 3.5 eV, which doesn't show that there is none.", "notes": ["In r²SCAN, HSE06, DD-PBE0, HISS and relaxed HSE06, another charge's lowest form lies under this one, so it may sooner change its charge in a film that has free electrons. Doing so in place may take more."]}], "note_on_the_runs": "A run of rough relaxations has up to four, with the time of all and the steps of the longest.", "run_times": ["rough r²SCAN relaxations of a search, in our DFT code, 3 runs (170 atoms): 1,251 to 2,860 s each on 8 vCPUs (Intel Xeon).", "rough r²SCAN bands, with their saddles and descents, in our DFT code, 9 runs (170 atoms): 312 to 7,221 s each on 8 vCPUs (AMD EPYC, Intel Xeon)."]}